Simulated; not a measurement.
{"material": "P4/mmm MnPd(110) on P-4m2 HgCdTe₂(100) [zincblende (110)]", "family": "metals on semiconductors and insulators", "design": {"substrate": "HgCdTe2", "film": "MnPd", "fit": 1}, "method": "One abrupt interface between two stoichiometric slabs in vacuum, at 0 K, with the film strained to the substrate. Indices are on the axes of each space group's standard setting. Each crystal was relaxed beforehand in r²SCAN+rVV10 in VASP. The learned potential PET-MAD ranked its faces and endings, and with D3 chose the arrangement, and but for magnetic metals and some other magnets set the film's thinning and inner displacements and each slab's far face, which DFT holds as they are. r²SCAN+rVV10 in our DFT code (PAW, 480 eV, dipole correction) relaxed up to 6 Å on each side of the interface, and the same atoms of each slab alone, for up to three pairs of endings. The values are those of the pair with the highest work of separation less the cost of its two cuts, which is the potential's less what the bare slabs gain in DFT. Band edges are those of the unstrained bulk crystals in HSE06, plus any spin–orbit shift from r²SCAN in VASP, lined up by the atoms' potentials in each slab's middle, and followed to the interface along any field there.", "check_against_measurements": {"summary": "The barriers were compared with published measurements on 249 pairs, whatever face was measured and with a pair's two barriers related by its measured gap, and were 0.45 eV off for electrons and 0.53 for holes (root mean square), with the largest misses on wide gaps. Their differences between two substrates under one metal beat predicting none, though for electrons only narrowly without the gaps of over 5 eV, but those between two metals on one substrate didn't: they were 0.44 eV off against 0.38, though 70% of those measured at 0.2 eV or more had the right sign. The works were compared with those of 62 pairs, mostly from liquid drops on ceramics or glass and then raised by 28% (the median by which the solid metals' calculated surface energies exceed their liquids' measured surface tensions), and were 0.76 J/m² too high on average, most of all on nitrides, SiC and diamond, and their differences were worse than predicting none (1.04 against 0.54 J/m²). The dipole is unchecked. Where two metals' barriers were calculated to differ by 0.65 eV or more, the measured difference was typically a third of that, so a ranking of metals is the calculation's, and may not hold in real contacts. The 25 electron barriers that were calculated at 0.6 eV or less, with 1.5 eV or more for holes, were 0.5 eV too low on average. About a fifth of the library was added after this comparison: most of its magnets, ordered alloys and semimetals, every crystal of over 24 atoms, and those with Pr, Nd or a noble gas. Eleven electron barriers with those metals, seven of them Cr's, were then 0.77 eV off, or 0.43 without Cr on BN, which was 2.2 eV too low. Three more were stopped unfinished.", "properties": {"electron barrier": {"bar": "missed, with an error in a change of substrate of 0.63 eV, against a bar of 0.40 and 1.31 for predicting no change", "least_change_taken_as_resolved": "0.65 eV"}, "hole barrier": {"bar": "missed, with an error in a change of substrate of 0.80 eV, against a bar of 0.40 and 1.71 for predicting no change", "least_change_taken_as_resolved": "0.8 eV"}}, "failed": {"a barrier's change between two metals on one substrate": "an error of 0.44 eV, against a bar of 0.40 and 0.38 for predicting no change", "work of separation": "an error in a change of 1.04 J/m², against a bar of 0.45 and 0.54 for predicting no change"}}, "known_limit": "Against measurements of liquid metals on crystals with a gap, this method's works of separation did worse than predicting no change. They are those of ideal, clean faces, and can be many times the measured ones, above all on diamond, SiC and nitrides.", "warnings": ["Spin–orbit coupling may close or invert HgCdTe₂'s gap, which these edges don't allow for, so they may be out by a few tenths of an eV.", "r²SCAN often makes a magnetic metal's moments too large, as it may MnPd's.", "Under this face, HgCdTe₂'s ordered cell has planes with unlike shares of Hg and Cd, where a random alloy's are alike. So its bare levels and the values belong to this ordering and ending, and needn't be the alloy's.", "HgCdTe₂ is a small ordered cell, which stands for a crystal whose mixed atoms are usually disordered. Its gap and band edges may differ from a random one's by a few tenths of an eV.", "Nothing tests how far the two crystals would react in time, or whether this interface could be grown. Other faces, endings or oxygen contents can give very different values."], "caution": "Some of these results are doubtful; see the notes after them.", "substrate": {"formula": "HgCdTe2", "space_group": "P-4m2", "lattice_lengths_A": [4.609, 4.609, 6.555], "face": "(100)", "cells_in_the_ending": 1, "outer_planes_before_relaxing": "HgTe, CdTe at 2.3 Å", "on_the_relaxed_bare_face": "each element's outermost atom lies at a depth of 0.0 Å for Te, 0.8 Å for Hg and 2.4 Å for Cd", "hse06_gap_eV": 0.43, "r2scan_rvv10_gap_without_spin_orbit_coupling_eV": 0.29, "spin_orbit_coupling_included": true, "bare_ionisation_energy_eV": 5.21, "bare_electron_affinity_eV": 4.77}, "film": {"formula": "MnPd", "space_group": "P4/mmm", "lattice_lengths_A": [2.842, 2.842, 3.6], "face": "(110)", "cells_in_the_ending": 1, "outer_planes_before_relaxing": "MnPd, MnPd at 2.0 Å", "on_the_relaxed_bare_face": "each element's outermost atom lies at a depth of 0.0 Å for Mn and 0.1 Å for Pd", "note": "The lattice lengths are the unstrained crystal's, and the bare levels the strained film's.", "bare_work_function_eV": 4.17}, "fit": "6 cells of MnPd(110) on 3 of HgCdTe₂(100), with [1-10] along [011], in 90.6 Å² and 132 atoms; the film is strained by +4.8% and −0.3% in the plane and −2.4% along its normal", "values": {"electron_barrier_eV": -0.37, "hole_barrier_eV": 0.81, "work_of_separation_J_per_m2": 1.55, "shortest_distance_across_A": 2.66, "interface_dipole_eV": -0.23}, "standard_errors": {"electron_barrier_eV": 0.37, "hole_barrier_eV": 0.37, "interface_dipole_eV": 0.37}, "definitions": {"electron_barrier_eV": "The substrate's conduction edge less the Fermi level.", "hole_barrier_eV": "The Fermi level less the substrate's valence edge.", "work_of_separation_J_per_m2": "The energy to part the interface into two relaxed slabs, with the film still strained.", "shortest_distance_across_A": "The shortest distance between an atom of the substrate and one of the film.", "interface_dipole_eV": "How far joining raises the film's levels against the substrate's, from where a common vacuum level puts them.", "standard_errors": "Rough allowances for tied endings, a field in a slab, charge in r²SCAN's bands or a semimetal's gap on the k-mesh. They aren't statistical, and leave out the method's own error."}, "search": ["the learned potential PET-MAD, with D3's dispersion, relaxed 32 placings of 2 pairs of endings, and has a work of separation of 2.10 J/m² for this one", "HgCdTe₂ ends, before relaxing and in one cell of its face, in HgTe, CdTe at 2.3 Å", "MnPd ends, before relaxing and in one cell of its face, in MnPd, MnPd at 2.0 Å", "HgCdTe₂'s indices are on its ordered cell's axes, and its (100) is the (110) face of its parent zincblende", "MnPd's (110) is (100) on the fcc-like axes that are often used for it", "the potential has no spin, and was given V in place of Mn", "in the search, magnetic MnPd kept its bulk's structure throughout"], "other_endings": ["in the same DFT with HgCdTe₂ ending in CdTe, HgTe at 2.3 Å, which ranks 0.20 J/m² behind: electron barrier −0.39 eV, hole barrier 0.82 eV, dipole −0.10 eV and work of separation 1.35 J/m², with a bare ionisation energy of 5.10 eV for HgCdTe₂ and Mn–Te nearest across (its joined cell's furthest atom, of Te, moved 1.92 Å; less sure, for charge in r²SCAN's own bands, a negative barrier, a rearranged joined cell and the start of a reaction or of mixing)"], "bonding": "shortest distance across 2.66 Å (Pd–Hg, the film's atom first); contacts within 1.17 times their covalent radii and 0.7 Å of both atoms' shortest: Pd–Hg 5.5 per nm² at 2.66–2.89 Å, Pd–Te 5.5 per nm² at 2.68–2.84 Å, Mn–Te 6.6 per nm² at 2.68–2.95 Å, Mn–Hg 5.5 per nm² at 2.74–2.86 Å", "magnetism": ["bulk MnPd is antiferromagnetic, with 4.1 µB on Mn, which came lowest from 6 collinear starts in VASP's r²SCAN before it was relaxed, by 89 meV for each magnetic atom; longer and non-collinear orders weren't tried, and the real crystal's may differ", "in our DFT code's spheres, which differ from VASP's, its magnetic atoms nearest the interface have 4.1 to 4.2 µB on Mn, against 4.4 µB on Mn at the bare face; inside the slab they have 4.1 µB on Mn", "MnPd's cells are counted as magnetic ones, and its slab's moments needn't cancel", "with spins started as in the bulk, the joined cell has −2.5 µB, and its parts 0.1"], "moments_of_the_structures_atoms_bohr_magnetons": [-0.0, -0.0, -0.0, -0.0, -0.0, -0.0, -0.0, -0.0, 0.0, -0.0, -0.0, 0.0, 0.0, -0.0, -0.0, 0.0, 0.01, -0.01, 0.0, -0.03, 0.0, 0.0, 0.0, -0.0, 0.0, 0.0, 0.0, -0.0, 0.0, 0.0, 0.0, -0.0, 0.0, -0.0, 0.0, -0.0, 0.0, -0.01, 0.0, -0.02, 0.0, 0.0, 0.0, 0.0, 0.0, -0.0, 0.0, 0.0, 0.0, -0.0, 0.0, 0.0, 0.0, -0.0, 0.0, 0.0, 0.01, -0.01, 0.01, 0.0, -0.06, -4.36, 4.11, -0.05, 0.01, -4.12, 4.11, -0.02, -0.01, -4.13, 4.11, -0.0, -0.06, -4.36, 4.11, -0.05, 0.01, -4.12, 4.11, -0.02, 0.02, -4.13, 4.16, 0.0, -0.06, -4.36, 4.11, -0.05, 0.01, -4.11, 4.07, -0.03, 0.03, -4.09, 4.2, 0.06, -0.06, -4.36, 4.11, -0.05, 0.01, -4.1, 4.08, -0.02, 0.03, -4.1, 4.17, 0.07, -0.06, -4.36, 4.11, -0.05, 0.01, -4.11, 4.08, -0.02, 0.02, -4.04, 4.17, 0.02, -0.06, -4.36, 4.11, -0.05, 0.01, -4.1, 4.07, -0.02, 0.01, -4.1, 4.19, 0.02], "structure": {"cell_A": [[4.609, 6.555, 0.0], [-9.218, 6.555, 0.0], [0.0, 0.0, 48.0]], "symbols": "Cd Te Hg Te Cd Te Hg Te Cd Te Hg Te Cd Te Hg Te Cd Te Hg Te Cd Te Hg Te Cd Te Hg Te Cd Te Hg Te Cd Te Hg Te Cd Te Hg Te Cd Te Hg Te Cd Te Hg Te Cd Te Hg Te Cd Te Hg Te Cd Te Hg Te Pd Mn Mn Pd Pd Mn Mn Pd Pd Mn Mn Pd Pd Mn Mn Pd Pd Mn Mn Pd Pd Mn Mn Pd Pd Mn Mn Pd Pd Mn Mn Pd Pd Mn Mn Pd Pd Mn Mn Pd Pd Mn Mn Pd Pd Mn Mn Pd Pd Mn Mn Pd Pd Mn Mn Pd Pd Mn Mn Pd Pd Mn Mn Pd Pd Mn Mn Pd Pd Mn Mn Pd", "substrate_atoms": 60, "positions_from_the_learned_potential_A": [[-2.3, 9.4, 8.26], [-4.61, 8.07, 7.44], [-4.61, 6.68, 9.86], [-6.91, 4.98, 10.03], [-2.3, 9.83, 12.28], [-4.61, 8.2, 12.28], [-4.61, 6.56, 14.59], [-2.3, 11.46, 14.59], [-2.3, 9.83, 16.89], [-4.61, 8.2, 16.89], [-4.61, 6.56, 19.19], [-2.3, 11.46, 19.19], [-2.3, 9.83, 21.5], [-4.61, 8.2, 21.5], [-4.61, 6.56, 23.8], [-2.3, 11.46, 23.8], [-2.3, 9.83, 26.03], [-4.6, 8.23, 26.08], [-4.39, 7.29, 28.69], [-2.15, 10.7, 28.84], [-6.91, 9.4, 8.26], [0.0, 1.51, 7.44], [0.0, 0.12, 9.86], [2.31, 4.98, 10.03], [2.3, 3.28, 12.28], [-0.0, 1.65, 12.28], [0.0, 0.0, 14.59], [2.3, 4.91, 14.59], [2.3, 3.28, 16.89], [-0.0, 1.65, 16.89], [0.0, 0.0, 19.19], [2.3, 4.91, 19.19], [2.3, 3.28, 21.5], [-0.0, 1.65, 21.5], [0.0, 0.0, 23.8], [2.3, 4.91, 23.8], [-7.04, 9.63, 25.89], [-0.13, 1.49, 26.17], [3.99, 6.5, 28.63], [1.82, 3.13, 28.87], [-2.3, 2.85, 8.26], [0.0, 8.07, 7.44], [0.0, 6.68, 9.86], [-2.3, 4.98, 10.03], [-2.3, 3.28, 12.28], [0.0, 8.2, 12.28], [0.0, 6.56, 14.59], [-2.3, 4.91, 14.59], [-2.3, 3.28, 16.89], [0.0, 8.2, 16.89], [0.0, 6.56, 19.19], [-2.3, 4.91, 19.19], [-2.3, 3.28, 21.5], [0.0, 8.2, 21.5], [0.0, 6.56, 23.8], [-2.3, 4.91, 23.8], [-2.17, 3.48, 26.22], [0.08, 8.37, 26.02], [1.11, 7.95, 28.58], [-1.55, 5.09, 28.75], [1.71, 3.03, 40.56], [-4.82, 10.13, 40.56], [-5.97, 8.5, 38.6], [2.86, 4.67, 38.6], [1.71, 3.03, 36.64], [-4.82, 10.13, 36.64], [-5.97, 8.5, 34.68], [2.86, 4.67, 34.68], [1.71, 3.03, 32.72], [-4.82, 10.13, 32.72], [-5.97, 8.5, 30.76], [2.86, 4.67, 30.76], [4.01, 6.31, 40.56], [-7.13, 6.86, 40.56], [-3.67, 11.77, 38.6], [0.56, 1.39, 38.6], [4.01, 6.31, 36.64], [-7.13, 6.86, 36.64], [-3.67, 11.77, 34.68], [0.56, 1.39, 34.68], [4.01, 6.31, 32.72], [-7.13, 6.86, 32.72], [-3.67, 11.77, 30.76], [0.56, 1.39, 30.76], [-1.36, 5.22, 40.56], [1.32, 5.76, 40.56], [0.17, 4.13, 38.6], [-0.21, 6.86, 38.6], [-1.36, 5.22, 36.64], [1.32, 5.76, 36.64], [0.17, 4.13, 34.68], [-0.21, 6.86, 34.68], [-1.36, 5.22, 32.72], [1.32, 5.76, 32.72], [0.17, 4.13, 30.76], [-0.21, 6.86, 30.76], [0.94, 8.5, 40.56], [-0.98, 2.49, 40.56], [2.48, 7.4, 38.6], [-2.52, 3.58, 38.6], [0.94, 8.5, 36.64], [-0.98, 2.49, 36.64], [2.48, 7.4, 34.68], [-2.52, 3.58, 34.68], [0.94, 8.5, 32.72], [-0.98, 2.49, 32.72], [2.48, 7.4, 30.76], [-2.52, 3.58, 30.76], [-4.44, 7.4, 40.56], [-1.75, 7.95, 40.56], [-2.9, 6.31, 38.6], [-3.29, 9.04, 38.6], [-4.44, 7.4, 36.64], [-1.75, 7.95, 36.64], [-2.9, 6.31, 34.68], [-3.29, 9.04, 34.68], [-4.44, 7.4, 32.72], [-1.75, 7.95, 32.72], [-2.9, 6.31, 30.76], [-3.29, 9.04, 30.76], [-2.13, 10.68, 40.56], [-4.05, 4.67, 40.56], [-0.6, 9.59, 38.6], [-5.59, 5.76, 38.6], [-2.13, 10.68, 36.64], [-4.05, 4.67, 36.64], [-0.6, 9.59, 34.68], [-5.59, 5.76, 34.68], [-2.13, 10.68, 32.72], [-4.05, 4.67, 32.72], [-0.6, 9.59, 30.76], [-5.59, 5.76, 30.76]], "relaxed_positions_A": [[-2.3, 9.4, 8.26], [-4.61, 8.07, 7.44], [-4.61, 6.68, 9.86], [-6.91, 4.98, 10.03], [-2.3, 9.83, 12.28], [-4.61, 8.2, 12.28], [-4.61, 6.56, 14.59], [-2.3, 11.46, 14.59], [-2.3, 9.83, 16.89], [-4.61, 8.2, 16.89], [-4.61, 6.56, 19.19], [-2.3, 11.46, 19.19], [-2.3, 9.83, 21.5], [-4.61, 8.2, 21.5], [-4.61, 6.56, 23.8], [-2.3, 11.46, 23.8], [-2.33, 9.91, 26.14], [-4.64, 8.28, 26.05], [-4.23, 7.7, 28.75], [-2.04, 11.11, 28.79], [-6.91, 9.4, 8.26], [0.0, 1.51, 7.44], [0.0, 0.12, 9.86], [2.31, 4.98, 10.03], [2.3, 3.28, 12.28], [0.0, 1.65, 12.28], [0.0, 0.0, 14.59], [2.3, 4.91, 14.59], [2.3, 3.28, 16.89], [0.0, 1.65, 16.89], [0.0, 0.0, 19.19], [2.3, 4.91, 19.19], [2.3, 3.28, 21.5], [0.0, 1.65, 21.5], [0.0, 0.0, 23.8], [2.3, 4.91, 23.8], [-7.1, 9.67, 25.97], [-0.23, 1.57, 26.1], [4.11, 6.94, 28.71], [1.93, 3.53, 28.88], [-2.3, 2.85, 8.26], [0.0, 8.07, 7.44], [0.0, 6.68, 9.86], [-2.3, 4.98, 10.03], [-2.3, 3.28, 12.28], [0.0, 8.2, 12.28], [0.0, 6.56, 14.59], [-2.3, 4.91, 14.59], [-2.3, 3.28, 16.89], [0.0, 8.2, 16.89], [0.0, 6.56, 19.19], [-2.3, 4.91, 19.19], [-2.3, 3.28, 21.5], [0.0, 8.2, 21.5], [0.0, 6.56, 23.8], [-2.3, 4.91, 23.8], [-2.41, 3.48, 26.24], [-0.03, 8.28, 26.03], [0.99, 7.46, 28.54], [-1.91, 5.15, 28.49], [1.83, 3.53, 40.59], [-4.7, 10.63, 40.59], [-5.85, 8.99, 38.63], [2.98, 5.17, 38.63], [1.83, 3.53, 36.67], [-4.7, 10.63, 36.67], [-5.85, 8.99, 34.69], [3.0, 5.16, 34.7], [1.83, 3.54, 32.72], [-4.7, 10.63, 32.7], [-5.8, 8.95, 30.8], [2.99, 5.2, 30.73], [4.14, 6.8, 40.59], [-7.0, 7.35, 40.59], [-3.55, 12.27, 38.63], [0.68, 1.89, 38.63], [4.14, 6.8, 36.67], [-7.0, 7.35, 36.67], [-3.55, 12.27, 34.7], [0.69, 1.88, 34.69], [4.15, 6.8, 32.7], [-7.0, 7.34, 32.71], [-3.57, 12.27, 30.75], [0.67, 1.91, 30.77], [-1.24, 5.71, 40.59], [1.45, 6.26, 40.59], [0.29, 4.62, 38.63], [-0.09, 7.35, 38.63], [-1.24, 5.71, 36.67], [1.45, 6.26, 36.67], [0.31, 4.61, 34.73], [-0.09, 7.35, 34.73], [-1.23, 5.69, 32.79], [1.45, 6.23, 32.76], [0.11, 4.73, 30.59], [-0.09, 7.37, 30.97], [1.06, 8.99, 40.59], [-0.86, 2.98, 40.59], [2.6, 7.9, 38.63], [-2.39, 4.07, 38.63], [1.06, 8.99, 36.67], [-0.86, 2.98, 36.67], [2.61, 7.89, 34.71], [-2.39, 4.08, 34.74], [1.07, 9.02, 32.82], [-0.85, 3.0, 32.74], [2.53, 7.93, 30.83], [-2.46, 4.01, 30.85], [-4.31, 7.9, 40.59], [-1.63, 8.44, 40.59], [-2.78, 6.8, 38.63], [-3.16, 9.54, 38.63], [-4.31, 7.9, 36.67], [-1.63, 8.44, 36.67], [-2.78, 6.81, 34.72], [-3.18, 9.54, 34.7], [-4.3, 7.88, 32.7], [-1.64, 8.45, 32.77], [-2.67, 6.71, 30.77], [-3.12, 9.47, 30.74], [-2.01, 11.18, 40.59], [-3.93, 5.17, 40.59], [-0.47, 10.08, 38.63], [-5.47, 6.26, 38.63], [-2.01, 11.18, 36.67], [-3.93, 5.17, 36.67], [-0.48, 10.09, 34.73], [-5.47, 6.27, 34.7], [-2.02, 11.17, 32.74], [-3.94, 5.16, 32.76], [-0.41, 9.99, 30.74], [-5.45, 6.22, 30.77]], "largest_force_eV_per_A": 0.064}, "notes_on_the_results": {"warnings": ["The Fermi level has reached r²SCAN's own conduction band, whose carriers hold it back, so the barriers are less sure. The edges are read just behind the relaxed atoms.", "A negative barrier's size isn't reliable, since the edges were corrected after the charge had settled, and the k-mesh misses the band's extremum. It means that there is little or no barrier, and that the other is about the gap.", "The joined cell has rearranged, moving an atom of Te in HgCdTe₂ by 1.5 Å, and another search could end elsewhere.", "The crystals have begun to react or mix, and the values include that. These atoms have lost at least half of their shortest bonds to their own crystal, and are bonded to the other: 2 Te of HgCdTe₂ (from Hg to Mn) and 2 Hg of HgCdTe₂ (from Te to Pd)."]}, "run_times": ["structure search with the learned potential PET-MAD and D3 (132 atoms): 321 s on 16 vCPUs (AMD EPYC).", "r²SCAN+rVV10 potentials and edges of a bulk crystal in our DFT code (4 atoms): 4 s on 16 vCPUs (AMD EPYC).", "HSE06 band edges of a bulk crystal in our DFT code (4 atoms): 8 s on 16 vCPUs (AMD EPYC).", "r²SCAN+rVV10 relaxation of a slab in our DFT code, 5 runs (60 to 132 atoms): 38 to 2,267 s each on 16 vCPUs (AMD EPYC, Intel Xeon).", "r²SCAN+rVV10 single point of a slab in our DFT code, 2 runs (132 atoms): 460 to 471 s each on 60 vCPUs (Intel Xeon).", "r²SCAN+rVV10 single point of a slab in our DFT code, 3 runs (60 to 72 atoms): 95 to 162 s each on 16 vCPUs (AMD EPYC, Intel Xeon)."]}